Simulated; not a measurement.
{"material": "P6₃/mmc NiAs(10-10) on P3₁21 Te(10-10)", "family": "metals on semiconductors and insulators", "design": {"substrate": "Te", "film": "NiAs", "fit": 1}, "method": "One abrupt interface between two stoichiometric slabs in vacuum, at 0 K, with the film strained to the substrate. Indices are on the axes of each space group's standard setting. Each crystal was relaxed beforehand in r²SCAN+rVV10 in VASP. The learned potential PET-MAD ranked its faces and endings, and with D3 chose the arrangement, and but for magnetic metals and some other magnets set the film's thinning and inner displacements and each slab's far face, which DFT holds as they are. r²SCAN+rVV10 in our DFT code (PAW, 480 eV, dipole correction) relaxed up to 6 Å on each side of the interface, and the same atoms of each slab alone, for up to three pairs of endings. The values are those of the pair with the highest work of separation less the cost of its two cuts, which is the potential's less what the bare slabs gain in DFT. Band edges are those of the unstrained bulk crystals in HSE06, plus any spin–orbit shift from r²SCAN in VASP, lined up by the atoms' potentials in each slab's middle, and followed to the interface along any field there.", "check_against_measurements": {"summary": "The barriers were compared with published measurements on 249 pairs, whatever face was measured and with a pair's two barriers related by its measured gap, and were 0.45 eV off for electrons and 0.53 for holes (root mean square), with the largest misses on wide gaps. Their differences between two substrates under one metal beat predicting none, though for electrons only narrowly without the gaps of over 5 eV, but those between two metals on one substrate didn't: they were 0.44 eV off against 0.38, though 70% of those measured at 0.2 eV or more had the right sign. The works were compared with those of 62 pairs, mostly from liquid drops on ceramics or glass and then raised by 28% (the median by which the solid metals' calculated surface energies exceed their liquids' measured surface tensions), and were 0.76 J/m² too high on average, most of all on nitrides, SiC and diamond, and their differences were worse than predicting none (1.04 against 0.54 J/m²). The dipole is unchecked. Where two metals' barriers were calculated to differ by 0.65 eV or more, the measured difference was typically a third of that, so a ranking of metals is the calculation's, and may not hold in real contacts. The 25 electron barriers that were calculated at 0.6 eV or less, with 1.5 eV or more for holes, were 0.5 eV too low on average. About a fifth of the library was added after this comparison: most of its magnets, ordered alloys and semimetals, every crystal of over 24 atoms, and those with Pr, Nd or a noble gas. Eleven electron barriers with those metals, seven of them Cr's, were then 0.77 eV off, or 0.43 without Cr on BN, which was 2.2 eV too low. Three more were stopped unfinished.", "properties": {"electron barrier": {"bar": "missed, with an error in a change of substrate of 0.63 eV, against a bar of 0.40 and 1.31 for predicting no change", "least_change_taken_as_resolved": "0.65 eV"}, "hole barrier": {"bar": "missed, with an error in a change of substrate of 0.80 eV, against a bar of 0.40 and 1.71 for predicting no change", "least_change_taken_as_resolved": "0.8 eV"}}, "failed": {"a barrier's change between two metals on one substrate": "an error of 0.44 eV, against a bar of 0.40 and 0.38 for predicting no change", "work of separation": "an error in a change of 1.04 J/m², against a bar of 0.45 and 0.54 for predicting no change"}}, "known_limit": "Against measurements of liquid metals on crystals with a gap, this method's works of separation did worse than predicting no change. They are those of ideal, clean faces, and can be many times the measured ones, above all on diamond, SiC and nitrides.", "warnings": ["Nothing tests how far the two crystals would react in time, or whether this interface could be grown. Other faces, endings or oxygen contents can give very different values."], "caution": "Some of these results are doubtful; see the notes after them.", "substrate": {"formula": "Te", "space_group": "P3_121", "lattice_lengths_A": [4.467, 4.467, 5.95], "face": "(10-10)", "cells_in_the_ending": 1, "outer_planes_before_relaxing": "Te, Te at 1.0 Å, Te at 2.1 Å", "hse06_gap_eV": 0.41, "r2scan_rvv10_gap_without_spin_orbit_coupling_eV": 0.34, "spin_orbit_coupling_included": true, "bare_ionisation_energy_eV": 4.7, "bare_electron_affinity_eV": 4.29}, "film": {"formula": "NiAs", "space_group": "P6_3/mmc", "lattice_lengths_A": [3.593, 3.593, 4.999], "face": "(10-10)", "cells_in_the_ending": 1, "outer_planes_before_relaxing": "As, Ni₂ at 1.0 Å, As at 2.1 Å", "on_the_relaxed_bare_face": "each element's outermost atom lies at a depth of 0.0 Å for As and 1.1 Å for Ni", "note": "The lattice lengths are the unstrained crystal's, and the bare levels the strained film's.", "bare_work_function_eV": 5.07}, "fit": "3 cells of NiAs(10-10) on 2 of Te(10-10), with [1-21-3] along [0001], in 53.2 Å² and 84 atoms; the film is strained by +2.2% and −3.5% in the plane and +0.8% along its normal", "values": {"electron_barrier_eV": 0.37, "hole_barrier_eV": 0.05, "work_of_separation_J_per_m2": 0.67, "shortest_distance_across_A": 2.52, "interface_dipole_eV": 0.41}, "standard_errors": {}, "definitions": {"electron_barrier_eV": "The substrate's conduction edge less the Fermi level.", "hole_barrier_eV": "The Fermi level less the substrate's valence edge.", "work_of_separation_J_per_m2": "The energy to part the interface into two relaxed slabs, with the film still strained.", "shortest_distance_across_A": "The shortest distance between an atom of the substrate and one of the film.", "interface_dipole_eV": "How far joining raises the film's levels against the substrate's, from where a common vacuum level puts them."}, "search": ["the learned potential PET-MAD, with D3's dispersion, relaxed 32 placings, and has a work of separation of 0.81 J/m² for this one", "Te ends, before relaxing and in one cell of its face, in Te, Te at 1.0 Å, Te at 2.1 Å", "NiAs ends, before relaxing and in one cell of its face, in As, Ni₂ at 1.0 Å, As at 2.1 Å"], "other_endings": [], "bonding": "shortest distance across 2.52 Å (Ni–Te, the film's atom first); contacts within 1.17 times their covalent radii and 0.7 Å of both atoms' shortest: Ni–Te 7.5 per nm² at 2.52–2.55 Å, As–Te 3.8 per nm² at 2.79–2.80 Å", "structure": {"cell_A": [[0.0, 5.95, 0.0], [-8.933, 0.0, 0.0], [0.0, 0.0, 48.0]], "symbols": "Te Te Te Te Te Te Te Te Te Te Te Te Te Te Te Te Te Te Te Te Te Te Te Te Te Te Te Te Te Te Te Te Te Te Te Te As Ni Ni As As Ni Ni As As Ni Ni As As Ni Ni As As Ni Ni As As Ni Ni As As Ni Ni As As Ni Ni As As Ni Ni As As Ni Ni As As Ni Ni As As Ni Ni As", "substrate_atoms": 36, "positions_from_the_learned_potential_A": [[-1.72, 5.84, 6.88], [-3.4, 1.9, 7.79], [-1.65, 3.88, 8.9], [-3.89, 5.94, 10.8], [-1.18, 1.98, 11.81], [-3.87, 3.97, 12.84], [-1.64, 0.0, 14.65], [-3.42, 1.98, 15.68], [-1.64, 3.97, 16.71], [-3.87, 0.0, 18.52], [-1.18, 1.98, 19.55], [-3.87, 3.97, 20.57], [-1.64, 0.0, 22.39], [-3.42, 1.98, 23.42], [-1.75, 4.01, 24.48], [-4.43, 5.89, 27.16], [-0.95, 2.3, 27.1], [-4.04, 3.16, 28.61], [-6.18, 5.84, 6.88], [-7.86, 1.9, 7.79], [-6.12, 3.88, 8.9], [-8.36, 5.94, 10.8], [-5.65, 1.98, 11.81], [-8.34, 3.97, 12.84], [-6.11, 0.0, 14.65], [-7.88, 1.98, 15.68], [-6.11, 3.97, 16.71], [-8.34, 0.0, 18.52], [-5.65, 1.98, 19.55], [-8.34, 3.97, 20.57], [-6.11, 0.0, 22.39], [-7.88, 1.98, 23.42], [-6.15, 4.01, 24.51], [-8.44, 0.08, 26.1], [-6.43, 1.95, 27.56], [-0.9, 4.97, 28.65], [-4.08, 3.0, 41.12], [-1.84, 3.05, 40.05], [-3.34, 4.93, 40.05], [-2.59, 1.02, 39.22], [-2.59, 3.99, 38.06], [-0.36, 3.99, 37.06], [-1.85, 0.03, 37.07], [-4.08, 0.02, 36.02], [-4.08, 3.0, 35.0], [-1.86, 2.99, 33.99], [-3.33, 4.99, 33.97], [-2.6, 1.02, 32.88], [-2.58, 3.97, 31.92], [-3.25, 2.03, 30.77], [-4.78, 4.02, 30.88], [-4.2, 0.09, 29.87], [-1.1, 4.98, 41.12], [-7.79, 5.03, 40.05], [-0.37, 0.97, 40.05], [-8.55, 3.0, 39.22], [-8.55, 0.02, 38.06], [-6.31, 0.02, 37.06], [-7.81, 2.01, 37.07], [-1.11, 2.01, 36.02], [-1.11, 4.98, 35.0], [-7.79, 4.99, 33.96], [-0.35, 1.02, 33.95], [-8.55, 3.01, 32.94], [-8.54, 0.05, 31.86], [-0.4, 3.95, 30.96], [-1.92, 5.93, 30.83], [-0.95, 1.9, 29.85], [-7.06, 1.01, 41.12], [-4.81, 1.06, 40.05], [-6.32, 2.95, 40.05], [-5.57, 4.98, 39.22], [-5.57, 2.01, 38.06], [-3.33, 2.0, 37.06], [-4.83, 3.99, 37.07], [-7.06, 3.99, 36.02], [-7.06, 1.01, 35.0], [-4.83, 1.01, 33.92], [-6.32, 2.99, 33.97], [-5.54, 4.94, 32.92], [-5.58, 2.02, 31.84], [-6.35, 5.95, 30.92], [-7.75, 2.08, 30.89], [-7.18, 4.1, 29.76]], "relaxed_positions_A": [[-1.72, 5.84, 6.88], [-3.4, 1.9, 7.79], [-1.65, 3.88, 8.9], [-3.89, 5.94, 10.8], [-1.18, 1.98, 11.81], [-3.87, 3.97, 12.84], [-1.64, 0.0, 14.65], [-3.42, 1.98, 15.68], [-1.64, 3.97, 16.71], [-3.87, 0.0, 18.52], [-1.18, 1.98, 19.55], [-3.87, 3.97, 20.57], [-1.64, 0.0, 22.39], [-3.42, 1.98, 23.42], [-1.72, 4.0, 24.46], [-4.28, 5.92, 27.03], [-0.81, 2.31, 27.09], [-4.03, 3.15, 28.63], [-6.18, 5.84, 6.88], [-7.86, 1.9, 7.79], [-6.12, 3.88, 8.9], [-8.36, 5.94, 10.8], [-5.65, 1.98, 11.81], [-8.34, 3.97, 12.84], [-6.11, 0.0, 14.65], [-7.88, 1.98, 15.68], [-6.11, 3.97, 16.71], [-8.34, 0.0, 18.52], [-5.65, 1.98, 19.55], [-8.34, 3.97, 20.57], [-6.11, 0.0, 22.39], [-7.88, 1.98, 23.42], [-6.14, 3.97, 24.5], [-8.39, -0.01, 26.18], [-6.38, 1.8, 27.44], [-0.98, 4.94, 28.69], [-4.03, 3.0, 41.15], [-1.79, 3.06, 40.07], [-3.3, 4.94, 40.07], [-2.55, 1.02, 39.25], [-2.55, 4.0, 38.08], [-0.31, 3.99, 37.09], [-1.81, 0.04, 37.09], [-4.04, 0.03, 36.04], [-4.04, 3.01, 35.02], [-1.82, 2.99, 34.01], [-3.28, 5.0, 34.0], [-2.56, 1.03, 32.89], [-2.56, 3.99, 31.94], [-3.23, 2.04, 30.78], [-4.77, 4.04, 30.87], [-4.18, 0.1, 29.82], [-1.06, 4.99, 41.15], [-7.75, 5.04, 40.07], [-0.32, 0.98, 40.07], [-8.5, 3.01, 39.25], [-8.5, 0.03, 38.08], [-6.27, 0.03, 37.09], [-7.76, 2.02, 37.09], [-1.06, 2.02, 36.04], [-1.06, 4.99, 35.02], [-7.75, 5.0, 33.97], [-0.32, 1.03, 33.96], [-8.49, 3.01, 32.94], [-8.52, 0.06, 31.87], [-0.36, 3.95, 30.95], [-1.93, 5.94, 30.82], [-0.92, 1.91, 29.85], [-7.01, 1.02, 41.15], [-4.77, 1.07, 40.07], [-6.28, 2.96, 40.07], [-5.52, 4.99, 39.25], [-5.53, 2.02, 38.08], [-3.29, 2.01, 37.09], [-4.78, 4.0, 37.09], [-7.02, 4.0, 36.04], [-7.02, 1.02, 35.02], [-4.78, 1.02, 33.95], [-6.27, 3.0, 33.98], [-5.52, 4.97, 32.92], [-5.54, 2.02, 31.86], [-6.34, 5.93, 30.94], [-7.7, 2.09, 30.89], [-7.09, 4.08, 29.74]], "largest_force_eV_per_A": 0.044}, "notes_on_the_results": {"warnings": ["The joined cell has rearranged, moving an atom of Te in Te by 1.9 Å, and another search could end elsewhere."]}, "run_times": ["structure search with the learned potential PET-MAD and D3 (84 atoms): 175 s on 16 vCPUs (AMD EPYC).", "r²SCAN+rVV10 potentials and edges of a bulk crystal in our DFT code (3 atoms): 4 s on 16 vCPUs (AMD EPYC).", "HSE06 band edges of a bulk crystal in our DFT code (3 atoms): 7 s on 16 vCPUs (AMD EPYC).", "r²SCAN+rVV10 relaxation of a slab in our DFT code, 3 runs (36 to 84 atoms): 44 to 334 s each on 16 vCPUs (AMD EPYC).", "r²SCAN+rVV10 single point of a slab in our DFT code, 3 runs (36 to 84 atoms): 39 to 293 s each on 16 vCPUs (AMD EPYC)."]}